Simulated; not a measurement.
{"formula": "Ti6Mn5Rh", "space_group": "Immm", "property": "magnetic ordering temperature, exchange couplings and magnons", "method": {"name": "r²SCAN linear response, with a classical Monte Carlo", "program": "The DFT code and UppASD 6.0.2"}, "notes": ["The spins are turned slightly, with all the electrons free to relax, and the energy is mapped on E = −Σ J e·e over pairs of unit vectors, so a positive J favours parallel spins.", "The Curie–Weiss temperature is much rougher than an ordering temperature, and can have the wrong sign where couplings compete.", "A coupling's neighbours are the number of such pairs that an atom of its first site has, on average.", "An element's sites are numbered as they come in the structure.", "The remaining notes are on the crystal's structure and ground state.", "r²SCAN can give a metal moments that are too large, or that the real one lacks, and can choose the wrong order."], "caution": "Some of these results are doubtful; see the notes after them.", "structure": {"cell": {"a": 4.275, "b": 6.047, "c": 12.751}, "sites": [["Ti", "4g", 0, 0.2449, 0], ["Ti", "8l", 0, 0.2526, 0.3309], ["Mn", "2b", 0, 0.5, 0.5], ["Mn", "4i", 0, 0, 0.1655], ["Mn", "4j", 0.5, 0, 0.331], ["Rh", "2c", 0.5, 0.5, 0]], "relaxed_in": "r²SCAN", "starting_structure": "a guess, made by putting other elements into another crystal's structure, and relaxing or resizing it with learned potentials"}, "values": {"curie_temperature_K": 788, "mean_field_temperature_K": 1000, "curie_weiss_temperature_K": 1000, "model_keeps_the_order": true, "magnon_bandwidth_meV": 481, "mean_spins_by_hirshfeld_partitioning_μB": {"Mn1": 1.63, "Mn2": 1.67, "Mn3": 1.52}, "chief_couplings": [{"pair": "Mn2–Mn3", "distance_Å": 3.0, "neighbours": 2, "J_meV": 34.0}, {"pair": "Mn2–Mn3", "distance_Å": 3.02, "neighbours": 2, "J_meV": 29.2}, {"pair": "Mn1–Mn2", "distance_Å": 3.0, "neighbours": 4, "J_meV": 36.7}, {"pair": "Mn3–Mn3", "distance_Å": 4.24, "neighbours": 4, "J_meV": 7.1}, {"pair": "Mn2–Mn2", "distance_Å": 4.22, "neighbours": 1, "J_meV": 9.5}, {"pair": "Mn2–Mn2", "distance_Å": 4.28, "neighbours": 4, "J_meV": 4.9}, {"pair": "Mn2–Mn2", "distance_Å": 4.28, "neighbours": 2, "J_meV": 3.6}, {"pair": "Mn1–Mn3", "distance_Å": 4.28, "neighbours": 8, "J_meV": 5.8}]}, "ground_state": {"method": "r²SCAN", "program": "dft", "energy_above_hull_meV_per_atom": 6, "magnetic_order": "ferrimagnetic"}, "notes_on_the_results": {"notes": ["In this calculation it is a metal. The moments on Ti1 (0.75 μB) and Ti2 (0.78 μB) count as induced, and not as spins. Induced moments are by Hirshfeld's partitioning. The spins of Mn1, Mn2 and Mn3 are given the atoms' own moments, by Hirshfeld's partitioning, since the DFT code's figure for the moment that turns with each is much smaller, or of the other sign. The magnons depend on that choice, and are rough.", "All of one atom's couplings add up to: Mn1 +262, Mn2 +282, Mn3 +231 meV. The model fades them out between 12 and 24 Å, and each sum is of the faded ones, though the chief couplings are given whole.", "In the model this order is stable against every small turn, so no spiral, canting or other order lies lower.", "The magnons are from linear spin-wave theory without anisotropy, and the stiffness D of ħω = Dq² is 1390 meV Å². That is an exchange stiffness A of 11 pJ/m. The stiffness is for the crystal's own net moment, which is 0.42 times the sum of the model's spins. With the two so far apart, neither stiffness is given as a value. The higher magnons would be broadened by the electrons' spin flips.", "The response is on a k-mesh of 576 points, with a smearing of 0.1 eV.", "A metal's distant couplings converge slowly. In our test on 142 metals of up to 16 atoms, by the force theorem, a k-mesh 1.5 times as fine, with the couplings faded out by 36 Å, changed the mean-field temperature by a median 1%. It changed those stiffnesses and magnon speeds that we would give as values by a median 3%, and one in ten by over 14%, and it reversed the order's stability against small turns in 9 of the metals."]}, "run_times": {"this_property": ["r²SCAN single point (12 atoms, 120 k-points, spin-polarised, light settings): 16 s on 4 vCPUs (AMD EPYC).", "r²SCAN single point with exchange couplings (12 atoms, 576 k-points, spin-polarised): 4.0 min on 16 vCPUs (Intel Xeon).", "UppASD, classical Heisenberg Monte Carlo temperature scan with the model's ground state and spin waves (5 spins and 4,375 couplings per cell, supercells of some thousands of spins): 7.1 min on 4 vCPUs (Intel Xeon).", "Together these used 94 vCPU-minutes."]}}